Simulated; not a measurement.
{"property": "ideal tensile strength", "host": "Be", "host_structure": "hcp", "load": "tension along [0 0 0 1]", "series": ["Ideal strengths of hcp Be", "The ideal strength of hcp crystals in tension along [0 0 0 1]"], "definition": "The crystal is stretched along [0 0 0 1], which is z, with its atoms and the other five stresses relaxed. The x axis is along [2 -1 -1 0]. The ideal strength is the first peak of the true stress against the engineering strain, along a path that keeps the cell's periodicity and the symmetry that the load leaves. It is an upper bound for a crystal with no defects, and real ones usually fail far below it.", "method": "r²SCAN, PBEsol and RPBE each relaxed the crystal and followed its own path, in VASP 6.6.1 (a patched build), in a cell of 2 atoms with 59,049 k-points and Methfessel–Paxton smearing of 0.4 eV. All values are from plane waves to 600 eV and the PAW dataset Be. Stresses were corrected for the basis's Pulay stress. An optimiser of ours relaxed whatever the load's symmetry leaves free, until what was left should change the stress by about 1% or 0.02 GPa, though a point, even the peak, can be some 6% high where the crystal is about to give way. The highest point was then nudged, within that symmetry, and relaxed again more tightly. A fall of under 2% or 0.12 GPa isn't counted as a peak. The peak is the highest calculated point, so its strain can be off by half a step, and its stress can be about 2% low. The runs had no spin. r²SCAN's path was tested near its highest stress, and further back if it was unstable there. The test took the phonons by finite displacements (Phonopy), at the 18 wavevectors of a supercell of 36 atoms with 729 k-points, and long waves in every direction from the elastic constants under that stress. It misses instabilities at other wavevectors, and any that has healed by that strain. Wavevectors are in the conventional cell's reciprocal vectors. There is no spin–orbit coupling, zero-point motion or temperature.", "known_errors": "On the cases calculated so far, the main method missed its check against published measurements, most of them taken from abstracts or at second hand: the limit in tension should be at least the strength of the best whiskers, nanowires and sheets, and was 2.4 times that at the median of 31 axes. But it was over 10% below in 5, mostly fcc metals along [1 1 0], whose measurements are themselves doubtful. Over all, the order was right in 84% of the pairs whose measurements differ by over 30%. In a sample of cases, a finer k-mesh with less smearing moved most peaks by under 1%, but several metals' by up to 7%. Where a curve pauses, the mesh can also decide whether that pause counts as the first peak, and so change the value severalfold. Single points in a second code, our DFT code, on the same structures gave most peak stresses within 2%, and all over 1 GPa within 6%. A metal's first slope is less certain than its peak. ", "peak_stress_GPa": {"r2SCAN": 24.9, "PBEsol": 23.8, "RPBE": 21.1}, "agreement": "The methods span 3.8 GPa, or 16% of their mean size.", "strain_at_the_peak_percent": {"r2SCAN": 17.5, "PBEsol": 15.0, "RPBE": 15.0}, "how_the_path_ends": {"r2SCAN, PBEsol and RPBE": "The stress passes through a smooth peak."}, "earlier_instability": "In r²SCAN no tested phonon or long wave is clearly unstable at a strain of 12.5%, where the stress is 98% of its highest.", "peak_stress_over_modulus_under_this_load_r2SCAN": 0.062, "unstrained_crystal": {"space_group": "P6_3/mmc (194)", "conventional_cell_to_which_the_indices_refer": {"r2SCAN": {"a_ang": 2.263, "c_ang": 3.57, "gamma": 120.0}, "PBEsol": {"a_ang": 2.258, "c_ang": 3.56, "gamma": 120.0}, "RPBE": {"a_ang": 2.283, "c_ang": 3.594, "gamma": 120.0}}, "modulus_under_this_load_from_the_elastic_constants_r2SCAN_GPa": 400, "the_same_from_a_parabola_through_the_path's_first_three_points_r2SCAN_GPa": 398, "structure_r2SCAN": {"cell_ang": [[2.263, 0.0, 0.0], [-1.132, 1.96, 0.0], [0.0, 0.0, 3.57]], "atoms_ang": ["Be 0.000 1.307 0.892", "Be 1.132 0.653 2.677"]}}, "path_r2SCAN": {"columns": ["strain_percent", "stress_GPa", "energy_meV_per_atom", "volume_change_percent", "strain_along_x_percent", "strain_along_y_percent", "the_Be–Be_bond_that_stretches_most_ang"], "rows": ["0.0 | -0.01 | 0.0 | 0.0 | 0.0 | 0.0 | 2.212", "1.0 | 3.9 | 1.0 | 1.0 | 0.0 | 0.0 | 2.227", "2.5 | 9.53 | 6.0 | 2.6 | 0.0 | 0.0 | 2.248", "5.0 | 17.0 | 22.9 | 5.0 | 0.0 | 0.0 | 2.285", "7.5 | 20.7 | 46.3 | 7.0 | -0.3 | -0.3 | 2.32", "10.0 | 23.0 | 73.2 | 8.9 | -0.5 | -0.5 | 2.355", "12.5 | 24.4 | 102.1 | 10.5 | -0.9 | -0.9 | 2.389", "15.0 | 24.8 | 132.0 | 12.2 | -1.2 | -1.2 | 2.425", "17.5 | 24.9 | 161.8 | 13.9 | -1.6 | -1.6 | 2.46", "20.0 | 24.8 | 191.5 | 15.6 | -1.9 | -1.9 | 2.496", "22.5 | 24.6 | 220.9 | 17.4 | -2.1 | -2.1 | 2.533", "25.0 | 24.1 | 249.6 | 19.2 | -2.3 | -2.3 | 2.57"]}, "tests_of_stability_r2SCAN": {"columns": ["strain_percent", "lowest_phonon", "stiffness_of_the_softest_long_wave_GPa"], "rows": ["12.5 | 3.06 THz at q = (0.667, -0.333, 0) | 30.0"]}, "path_PBEsol_strain_percent_and_stress_GPa": "0.0 0.01; 1.0 3.76; 2.5 9.14; 5.0 16.8; 7.5 20.6; 10.0 22.5; 12.5 23.5; 15.0 23.8; 17.5 23.7; 20.0 23.6; 22.5 23.4; 25.0 23.2", "path_RPBE_strain_percent_and_stress_GPa": "0.0 0.01; 1.0 3.58; 2.5 8.74; 5.0 15.4; 7.5 18.4; 10.0 20.2; 12.5 21.0; 15.0 21.1; 17.5 21.0; 20.0 20.9; 22.5 20.7", "at_the_highest_stress_r2SCAN": {"space_group": "P6_3/mmc (194)", "stresses_xx_yy_zz_yz_xz_xy_GPa_tension_positive": [0.0, 0.0, 24.9, 0.0, 0.0, 0.0], "bonds_in_the_cell_with_their_lengths_unstrained_and_here_ang": ["6 Be–Be: 2.21 to 2.46", "6 Be–Be: 2.26 to 2.23"], "structure": {"cell_ang": [[2.228, 0.0, 0.0], [-1.114, 1.929, 0.0], [0.0, 0.0, 4.195]], "atoms_ang": ["Be 0.000 1.286 1.049", "Be 1.114 0.643 3.146"]}}, "run_times": ["r²SCAN relaxation of the crystal, in VASP (2 atoms): 192 s on 16 vCPUs (AMD EPYC).", "r²SCAN relaxations along the path, in VASP (2 atoms): 473 s on 16 vCPUs (AMD EPYC).", "r²SCAN phonons and stiffness of the unstrained crystal, in VASP (36 atoms): 1,827 s on 32 vCPUs (AMD EPYC).", "r²SCAN phonons and stiffness of the strained crystal, in VASP (36 atoms): 1,534 s on 32 vCPUs (Intel Xeon).", "PBEsol relaxation of the crystal, in VASP (2 atoms): 51 s on 16 vCPUs (Intel Xeon).", "PBEsol relaxations along the path, in VASP (2 atoms): 225 s on 16 vCPUs (AMD EPYC).", "RPBE relaxation of the crystal, in VASP (2 atoms): 50 s on 16 vCPUs (AMD EPYC).", "RPBE relaxations along the path, in VASP (2 atoms): 206 s on 16 vCPUs (Intel Xeon)."]}